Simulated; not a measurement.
{"reaction": "RhCp(CO) + Si2H6 → Rh(SiH3)2Cp(CO)", "what": "Oxidative addition in the gas: the metal inserts into the Si–SiH3 bond of Si2H6.", "abbreviations": {"Cp": "cyclopentadienyl, C5H5"}, "about": "One reaction of two uncharged molecules in the gas. The first is a precursor for atomic layer or chemical vapour deposition, a fragment of one or the product of its earlier exchanges, and the other a co-reactant, etchant, by-product or radical that it may meet. Such reactions run where doses overlap, and are only analogues of those on a surface. The reaction was listed by rule, so the same pair may react faster in another way, and its molecules may never have been made. Each is taken as a monomer, though some, such as BH3 and many of Al's, dimerise. Formulas show which atoms are joined, and no multiple bonds.", "method": {"program": "PySCF 2.15.1, in Gaussian basis sets with density fitting. Elements beyond Kr have scalar-relativistic core potentials, and lighter ones no relativity.", "search": "The learned potential OrbMol-v2 searched each molecule's shapes, conformers and spins. It sought the path from random guesses with the bonds half made, and by drawing the free molecules together, and followed each saddle down on both sides. Isomers of one complex are taken to interconvert freely.", "structures": "The lowest few forms of each molecule and the lowest path's saddles were relaxed in ωB97X-D3(BJ), in def2-TZVP with def2-SVP on C and H. So were that path's intermediates, and the reactants' complex and the deepest one where the potential binds them by over 34 kJ/mol, in one whole spin. That functional also gave the harmonic vibrations (by finite differences), the dipoles, the Mayer bond orders and the Hirshfeld charges, whose free atoms are spherical, spin-restricted Hartree–Fock ones.", "energies": "Single points on those structures in def2-TZVPD, with no counterpoise correction. ωB97M-V is the main method, and each molecule has the spin that is lowest in it. Open shells are unrestricted, and so is a singlet saddle, pair's complex or molecule with a partly filled d shell, where ωB97X-D3(BJ) finds that lower. Those states were tested for stability only in that functional, from which the others start. The d⁰ molecules of Cr, Ru and Os were tested too, unless a doubt says otherwise, but are taken as open shells only where all four functionals prefer that by 8 kJ/mol or more, since exact exchange favours it. Other singlet molecules are restricted and untested. r²SCAN has no exact exchange, and usually puts barriers too low. Spin–orbit coupling is left out, but for the levels of free O, OH and halogen atoms, which are from separate first-order PBE0 runs in our DFT code.", "thermal_terms": "Ideal gases at 1 bar, of rigid rotors with unscaled harmonic vibrations, each in one conformer. The entropy of modes under about 100 cm⁻¹ is damped by Grimme's formula. All the methods share these terms.", "rates": "Transition-state theory from the free reactants over each saddle, with Eckart's tunnelling. That is in series with their meeting, as hard spheres 5 Å across, and with the products' parting, by detailed balance with such a meeting (or for a single product, with its falling apart at kT/h). They're forward rates, in the limit of high pressure, with any complex in a steady state. An error of 10 kJ/mol changes one eightfold at 300 °C. The shared entropies' error can be tenfold too, and isn't in the spread."}, "known_errors": ["Against measurements on small molecules, ωB97M-V missed three of our five marks. Its reaction enthalpies are off by 7 kJ/mol on average (8%) in 27 cases with no transition metal, which passed, and by 20 (24%) in 14 with one, which missed. Its 16 rates of abstraction are off threefold on average, which passed. Its 12 other rates are off twentyfold, and their changes between like cases by 106%, which missed. The worst are its only two of transition metals: Ti(NMe2)4 with NH3 is ten million times too slow, for no known reason, and Fe(CO)4 with H2, which changes spin, 20,000 times too fast. Its 20 activation energies are off by 7 kJ/mol (42%), which missed. In that order CCSD(T), which lacks that Ti case, is off by 6%, 16%, elevenfold, eightfold and 21%. Four more cases have no calculated rate. Nearly all the rates are of silanes and germanes, and none is of Mo, W, Ru, Rh or Ir, nor of an exchange between centres, a silylation, an addition to an oxo or a transfer of O.", "In 47 random cases with a rate, most of them small, a separate search from other random starts gave one over ten times higher in 1 (2%), by 300,000 times, and over ten times lower in 2.", "DFT refines only the potential's lowest saddle for a stage, unless that fails. "], "molecules": {"RhCp(CO)": {"spin": "singlet", "other_spins_over_it_kJ_mol": {"triplet": {"ωB97M-V": 2.1, "PW6B95-D3(BJ)": 2.7, "PBE0-D3(BJ)": -0.2, "r²SCAN-D4": -1.4}}, "charges_e": ["Rh +0.22"], "dipole_D": 2.07, "symmetry_number": 1}, "Si2H6": {"spin": "singlet", "reacting_bonds": ["Si–Si 2.33 Å, order 0.95"], "charges_e": ["Si +0.20"], "dipole_D": 0.0, "symmetry_number": 6}, "Rh(SiH3)2Cp(CO)": {"spin": "singlet", "reacting_bonds": ["Rh–Si 2.33 Å, order 0.84", "Rh–Si 2.32 Å, order 0.85"], "charges_e": ["Rh +0.23"], "dipole_D": 3.61, "symmetry_number": 1}}, "the_parted_bond_in_the_product": "Si–Si 2.98 Å, order 0.12", "reaction_enthalpy_at_298_K_kJ_mol": {"ωB97M-V": -261.3, "PW6B95-D3(BJ)": -251.9, "PBE0-D3(BJ)": -262.7, "r²SCAN-D4": -273.5, "range": "21.6 kJ/mol, 8% of their mean size", "signs": "agree"}, "of_which_zero_point_kJ_mol": 13.6, "reaction_entropy_at_298_K_J_mol_K": -175.9, "ωB97M-V_reaction_free_energy_at_1_bar_kJ_mol": {"100 °C": -195.3, "200 °C": -177.3, "300 °C": -159.3, "400 °C": -141.4}, "paths": [{"whole_spin": "singlet", "tries": 72, "path": "The lowest found. A lower one may exist.", "stages": [{"no_barrier": "On the potential the free reactants can fall together into the product with no barrier. ωB97X-D3(BJ) single points at 20 places on that approach, from +5 to -300 kJ/mol over those molecules in their lowest spins, show none over 4 kJ/mol, though one between two of them wouldn't show, and that functional and basis tend to bind more than ωB97M-V does."}]}], "rates": {"no_saddle": "The methods enter only by the reaction's free energy, so their agreement says nothing of the rate's error.", "°C": [100, 200, 300, 400], "log10_rate_constant_cm3_per_molecule_and_s": {"hard spheres": [-9.5, -9.4, -9.4, -9.4]}, "ωB97M-V_log10_chance_per_collision": [0.0, 0.0, 0.0, 0.0], "ωB97M-V_limited_at_300_°C_by": "the reactants' meeting, so this is only a ceiling, and the need to line up can make the real rate far lower"}, "doubts": ["A single product has to lose its energy in collisions, so at a reactor's low pressure the rate can be far lower, or the product may fall apart in another way."], "run_times": ["search over shapes, conformers and spins, with the learned potential OrbMol-v2, 3 runs (8 to 21 atoms): 16 to 108 s each on 4 vCPUs (Intel Xeon).", "ωB97X-D3(BJ) relaxations and vibrations, and single points in four functionals, in PySCF, 2 runs (13 to 21 atoms): 1,894 to 2,814 s each on 8 vCPUs (AMD EPYC).", "ωB97X-D3(BJ) relaxations and vibrations, and single points in four functionals, in PySCF (8 atoms): 60 s on 4 vCPUs (AMD EPYC).", "search for a reaction's path, with the learned potential OrbMol-v2 (21 atoms): 446 s on 16 vCPUs (AMD EPYC).", "ωB97X-D3(BJ) single points along a path, in PySCF (21 atoms): 1,674 s on 8 vCPUs (AMD EPYC)."]}